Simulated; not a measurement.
{"formula": "CaSiF6", "space_group": "R-3", "property": "effective masses", "method": {"name": "r²SCAN without spin–orbit coupling or phonons, as the bare bands' conductivity masses, averaged over each edge's carriers at 300 K", "program": "The DFT code and BoltzTraP2 26.3.1", "known_error": "We have no test on bands as narrow as its holes', whose masses depend strongly on the functional, and whose real carriers often hop as small polarons, while in our tests the electrons' masses of 12 semiconductors were 8% off HSE06's."}, "notes": ["A carrier's mass is the harmonic mean over directions.", "The distance to the next band is the least at one k-point, among the states within 0.1 eV of the edge.", "Values are capped at 50 mₑ. A heavier mass is only rough, and the interpolation's noise can make it far too light.", "Coordinates of k are in the reciprocal axes of the conventional cell.", "The remaining notes are on the crystal's structure and ground state.", "The gap of a halide in r²SCAN is typically 25 to 35% too narrow, by our tests."], "values": {"electron_mass_mₑ": 0.6, "electron_density_of_states_mass_mₑ": 0.59, "effective_density_of_conduction_states_at_300_K_per_cm3": 1.1e+19, "conduction_bottom_at": "Γ", "distance_to_the_next_conduction_band_eV": 1.45, "hole_mass_mₑ": 45, "hole_masses_by_direction_mₑ": {"in the ab plane": "over 50", "along c": 35}, "hole_density_of_states_mass_mₑ": 50, "effective_density_of_valence_states_at_300_K_per_cm3": 8.8e+21, "valence_top_at": "zone-boundary point k = (0.5, 0, 0.5)", "distance_to_the_next_valence_band_eV": 0.0}, "structure": {"cell": {"a": 5.217, "c": 13.742}, "sites": [["Ca", "3a", 0, 0, 0], ["Si", "3b", 0, 0, 0.5], ["F", "18f", 0.0322, 0.2793, 0.5712]], "relaxed_in": "r²SCAN", "starting_structure": "a guess, made by putting other elements into another crystal's structure, and relaxing or resizing it with learned potentials"}, "ground_state": {"method": "r²SCAN", "program": "dft", "energy_above_hull_meV_per_atom": 0, "magnetic_order": "none"}, "notes_on_the_results": {"notes": ["Holes, whose edge lies at the zone-boundary point k = (0.5, 0, 0.5): 52 mₑ in the ab plane and 35.1 along c, with a harmonic mean of 44.8. Their density-of-states mass, with all bands and valleys, is 49.9 mₑ. At the edge's own wavevector, the next band lies 0.03 eV lower. Among the states within 0.1 eV of the edge, that vertical distance falls to zero."]}, "run_times": {"this_property": ["r²SCAN single point with band energies, 2 runs (8 atoms, 98 k-points): 8 s (bands at 78 k-points) and 12 s (bands at 94 k-points) on 4 vCPUs (AMD EPYC).", "r²SCAN single point with band energies, 3 runs (8 atoms, 98 k-points): from 8 s to 9 s (both of those: bands at 320 k-points) on 16 vCPUs, summing to 26 s.", "BoltzTraP2, band interpolation and Boltzmann transport (8 atoms, 4 bands, 437 irreducible k-points): 11 s on 4 vCPUs (Intel Xeon).", "Together these used 9.0 vCPU-minutes."]}}